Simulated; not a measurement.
{"material": "Cmcm Hf₃AlN(010) on I4/mmm Ca₄As₂O(001)", "family": "metals on semiconductors and insulators", "design": {"substrate": "Ca4As2O", "film": "Hf3AlN", "fit": 1}, "method": "One abrupt interface between two stoichiometric slabs in vacuum, at 0 K, with the film strained to the substrate. Indices are on the axes of each space group's standard setting. Each crystal was relaxed beforehand in r²SCAN+rVV10 in VASP. The learned potential PET-MAD ranked its faces and endings, and with D3 chose the arrangement, and but for magnetic metals and some other magnets set the film's thinning and inner displacements and each slab's far face, which DFT holds as they are. r²SCAN+rVV10 in our DFT code (PAW, 480 eV, dipole correction) relaxed up to 6 Å on each side of the interface, and the same atoms of each slab alone, for up to three pairs of endings. The values are those of the pair with the highest work of separation less the cost of its two cuts, which is the potential's less what the bare slabs gain in DFT. Band edges are those of the unstrained bulk crystals in HSE06, plus any spin–orbit shift from r²SCAN in VASP, lined up by the atoms' potentials in each slab's middle, and followed to the interface along any field there.", "check_against_measurements": {"summary": "The barriers were compared with published measurements on 249 pairs, whatever face was measured and with a pair's two barriers related by its measured gap, and were 0.45 eV off for electrons and 0.53 for holes (root mean square), with the largest misses on wide gaps. Their differences between two substrates under one metal beat predicting none, though for electrons only narrowly without the gaps of over 5 eV, but those between two metals on one substrate didn't: they were 0.44 eV off against 0.38, though 70% of those measured at 0.2 eV or more had the right sign. The works were compared with those of 62 pairs, mostly from liquid drops on ceramics or glass and then raised by 28% (the median by which the solid metals' calculated surface energies exceed their liquids' measured surface tensions), and were 0.76 J/m² too high on average, most of all on nitrides, SiC and diamond, and their differences were worse than predicting none (1.04 against 0.54 J/m²). The dipole is unchecked. Where two metals' barriers were calculated to differ by 0.65 eV or more, the measured difference was typically a third of that, so a ranking of metals is the calculation's, and may not hold in real contacts. The 25 electron barriers that were calculated at 0.6 eV or less, with 1.5 eV or more for holes, were 0.5 eV too low on average. About a fifth of the library was added after this comparison: most of its magnets, ordered alloys and semimetals, every crystal of over 24 atoms, and those with Pr, Nd or a noble gas. Eleven electron barriers with those metals, seven of them Cr's, were then 0.77 eV off, or 0.43 without Cr on BN, which was 2.2 eV too low. Three more were stopped unfinished.", "properties": {"electron barrier": {"bar": "missed, with an error in a change of substrate of 0.63 eV, against a bar of 0.40 and 1.31 for predicting no change", "least_change_taken_as_resolved": "0.65 eV"}, "hole barrier": {"bar": "missed, with an error in a change of substrate of 0.80 eV, against a bar of 0.40 and 1.71 for predicting no change", "least_change_taken_as_resolved": "0.8 eV"}}, "failed": {"a barrier's change between two metals on one substrate": "an error of 0.44 eV, against a bar of 0.40 and 0.38 for predicting no change", "work of separation": "an error in a change of 1.04 J/m², against a bar of 0.45 and 0.54 for predicting no change"}}, "known_limit": "Against measurements of liquid metals on crystals with a gap, this method's works of separation did worse than predicting no change. They are those of ideal, clean faces, and can be many times the measured ones, above all on diamond, SiC and nitrides. Our DFT code often warns that a k-mesh, which is shifted off Γ, lacks the crystal's symmetry. For 107 bulk crystals with that warning, the HSE06 gaps were within 0.1 eV of VASP's. Its effect on the slabs is untested.", "warnings": ["Nothing tests how far the two crystals would react in time, or whether this interface could be grown. Other faces, endings or oxygen contents can give very different values."], "caution": "Some of these results are doubtful; see the notes after them.", "substrate": {"formula": "Ca4As2O", "space_group": "I4/mmm", "lattice_lengths_A": [4.53, 4.53, 15.358], "face": "(001)", "cells_in_the_ending": 1, "outer_planes_before_relaxing": "Ca, As at 0.5 Å, Ca₂O at 2.6 Å", "on_the_relaxed_bare_face": "each element's outermost atom lies at a depth of 0.0 Å for Ca, 0.4 Å for As and 2.5 Å for O", "hse06_gap_eV": 1.86, "r2scan_rvv10_gap_without_spin_orbit_coupling_eV": 1.55, "spin_orbit_coupling_included": true, "bare_ionisation_energy_eV": 3.9, "bare_electron_affinity_eV": 2.05}, "film": {"formula": "Hf3AlN", "space_group": "Cmcm", "lattice_lengths_A": [3.295, 11.325, 8.834], "face": "(010)", "cells_in_the_ending": 1, "outer_planes_before_relaxing": "Hf₂, Hf at 1.0 Å, N₂ at 1.5 Å, Hf at 1.9 Å", "on_the_relaxed_bare_face": "each element's outermost atom lies at a depth of 0.0 Å for Hf, 1.2 Å for N and 4.1 Å for Al", "note": "The lattice lengths are the unstrained crystal's, and the bare levels the strained film's.", "bare_work_function_eV": 4.16}, "fit": "4 cells of Hf₃AlN(010) on 6 of Ca₄As₂O(001), with [001] along [010], in 123.1 Å² and 246 atoms; the film is strained by +3.1% and +2.6% in the plane and −1.8% along its normal", "values": {"electron_barrier_eV": 0.06, "hole_barrier_eV": 1.8, "work_of_separation_J_per_m2": 1.87, "shortest_distance_across_A": 2.77, "interface_dipole_eV": 2.05}, "standard_errors": {"electron_barrier_eV": 0.2, "hole_barrier_eV": 0.2, "interface_dipole_eV": 0.2}, "definitions": {"electron_barrier_eV": "The substrate's conduction edge less the Fermi level.", "hole_barrier_eV": "The Fermi level less the substrate's valence edge.", "work_of_separation_J_per_m2": "The energy to part the interface into two relaxed slabs, with the film still strained.", "shortest_distance_across_A": "The shortest distance between an atom of the substrate and one of the film.", "interface_dipole_eV": "How far joining raises the film's levels against the substrate's, from where a common vacuum level puts them.", "standard_errors": "Rough allowances for tied endings, a field in a slab, charge in r²SCAN's bands or a semimetal's gap on the k-mesh. They aren't statistical, and leave out the method's own error."}, "search": ["the learned potential PET-MAD, with D3's dispersion, relaxed 30 placings of 3 pairs of endings, and has a work of separation of 2.14 J/m² for this one", "Ca₄As₂O ends, before relaxing and in one cell of its face, in Ca, As at 0.5 Å, Ca₂O at 2.6 Å", "Hf₃AlN ends, before relaxing and in one cell of its face, in Hf₂, Hf at 1.0 Å, N₂ at 1.5 Å, Hf at 1.9 Å"], "other_endings": ["in the same DFT with Hf₃AlN ending in Al₂, Hf₂ at 1.4 Å, Hf at 2.4 Å, N₂ at 2.9 Å, which ranks 0.31 J/m² behind: electron barrier 0.63 eV, hole barrier 1.23 eV, dipole +1.49 eV and work of separation 1.57 J/m², with a bare work function of 4.16 eV for Hf₃AlN and Al–As nearest across (its joined cell's furthest atom, of Al, moved 0.49 Å)", "in the same DFT with Hf₃AlN ending in Al, Hf₂ at 1.4 Å, Hf at 2.4 Å, N₂ at 2.9 Å (the cut goes through a plane of Al₂, and leaves it partly filled, with Al), which ranks 0.71 J/m² behind: electron barrier 1.20 eV, hole barrier 0.66 eV, dipole +1.62 eV and work of separation 1.06 J/m², with a bare work function of 4.87 eV for Hf₃AlN and Al–As nearest across (its joined cell's furthest atom, of As, moved 0.48 Å)"], "bonding": "shortest distance across 2.77 Å (Hf–As, the film's atom first); contacts within 1.17 times their covalent radii and 0.7 Å of both atoms' shortest: Hf–As 6.5 per nm² at 2.77–3.03 Å, Hf–Ca 14.6 per nm² at 3.14–4.05 Å", "structure": {"cell_A": [[9.061, 0.0, 0.0], [0.0, 13.591, 0.0], [0.0, 0.0, 51.2]], "symbols": "Ca As Ca Ca O As Ca Ca As Ca Ca O As Ca Ca As Ca Ca O As Ca Ca As Ca Ca O As Ca Ca As Ca Ca O As Ca Ca As Ca Ca O As Ca Ca As Ca Ca O As Ca Ca As Ca Ca O As Ca Ca As Ca Ca O As Ca Ca As Ca Ca O As Ca Ca As Ca Ca O As Ca Ca As Ca Ca O As Ca Ca As Ca Ca O As Ca Ca As Ca Ca O As Ca Ca As Ca Ca O As Ca Ca As Ca Ca O As Ca Ca As Ca Ca O As Ca Ca As Ca Ca O As Ca Al Al Hf Hf Hf N N Hf Hf Hf Al Al Hf Hf Hf N N Hf Hf Hf Al Al Hf Hf Hf N N Hf Hf Hf Al Al Hf Hf Hf N N Hf Hf Hf Al Al Hf Hf Hf N N Hf Hf Hf Al Al Hf Hf Hf N N Hf Hf Hf Al Al Hf Hf Hf N N Hf Hf Hf Al Al Hf Hf Hf N N Hf Hf Hf Al Al Hf Hf Hf N N Hf Hf Hf Al Al Hf Hf Hf N N Hf Hf Hf Al Al Hf Hf Hf N N Hf Hf Hf Al Al Hf Hf Hf N N Hf Hf Hf", "substrate_atoms": 126, "positions_from_the_learned_potential_A": [[0.0, 0.0, 6.6], [2.26, 2.26, 7.0], [2.26, 0.0, 9.11], [9.06, 2.27, 9.12], [9.06, 13.59, 9.07], [2.27, 2.27, 11.21], [0.0, 0.0, 11.74], [2.27, 2.27, 14.16], [0.0, 0.0, 14.69], [0.0, 2.27, 16.79], [2.27, 0.0, 16.79], [2.27, 2.27, 16.79], [4.53, 4.53, 18.89], [2.27, 2.27, 19.42], [0.0, 0.0, 21.84], [2.27, 2.27, 22.37], [2.27, 0.01, 24.39], [9.06, 2.25, 24.32], [0.0, 13.59, 24.39], [2.22, 2.25, 26.49], [4.53, 4.43, 27.07], [0.0, 4.53, 6.6], [2.26, 6.79, 7.0], [2.26, 4.53, 9.11], [9.06, 6.8, 9.12], [9.06, 4.53, 9.07], [2.27, 6.8, 11.21], [0.0, 4.53, 11.74], [2.27, 6.8, 14.16], [0.0, 4.53, 14.69], [0.0, 6.8, 16.79], [2.27, 4.53, 16.79], [2.27, 6.8, 16.79], [4.53, 9.06, 18.89], [2.27, 6.8, 19.42], [0.0, 4.53, 21.84], [2.27, 6.8, 22.37], [2.27, 4.55, 24.45], [9.05, 6.8, 24.52], [9.06, 4.53, 24.49], [2.17, 6.8, 26.84], [4.53, 9.17, 27.07], [0.0, 9.06, 6.6], [2.26, 11.32, 7.0], [2.26, 9.06, 9.11], [9.06, 11.33, 9.12], [9.06, 9.06, 9.07], [2.27, 11.33, 11.21], [0.0, 9.06, 11.74], [2.27, 11.33, 14.16], [0.0, 9.06, 14.69], [0.0, 11.33, 16.79], [2.27, 9.06, 16.79], [2.27, 11.33, 16.79], [4.53, 13.59, 18.89], [2.27, 11.33, 19.42], [0.0, 9.06, 21.84], [2.27, 11.33, 22.37], [2.27, 9.04, 24.45], [0.01, 11.34, 24.32], [9.06, 9.06, 24.48], [2.22, 11.35, 26.49], [4.53, 13.59, 27.01], [4.53, 0.0, 6.6], [6.79, 2.26, 7.0], [6.79, 0.0, 9.11], [4.53, 2.27, 9.12], [4.53, 13.59, 9.07], [6.8, 2.27, 11.21], [4.53, 0.0, 11.74], [6.8, 2.27, 14.16], [4.53, 0.0, 14.69], [4.53, 2.27, 16.79], [6.8, 0.0, 16.79], [6.8, 2.27, 16.79], [9.06, 4.53, 18.89], [6.8, 2.27, 19.42], [4.53, 0.0, 21.84], [6.8, 2.27, 22.37], [6.79, 13.59, 24.39], [4.53, 2.26, 24.42], [4.53, 13.59, 24.44], [6.85, 2.24, 26.48], [9.06, 4.25, 26.89], [4.53, 4.53, 6.6], [6.79, 6.79, 7.0], [6.79, 4.53, 9.11], [4.53, 6.8, 9.12], [4.53, 4.53, 9.07], [6.8, 6.8, 11.21], [4.53, 4.53, 11.74], [6.8, 6.8, 14.16], [4.53, 4.53, 14.69], [4.53, 6.8, 16.79], [6.8, 4.53, 16.79], [6.8, 6.8, 16.79], [9.06, 9.06, 18.89], [6.8, 6.8, 19.42], [4.53, 4.53, 21.84], [6.8, 6.8, 22.37], [6.79, 4.54, 24.44], [4.54, 6.79, 24.53], [4.53, 4.54, 24.56], [6.89, 6.8, 26.85], [9.06, 9.34, 26.89], [4.53, 9.06, 6.6], [6.79, 11.32, 7.0], [6.79, 9.06, 9.11], [4.53, 11.33, 9.12], [4.53, 9.06, 9.07], [6.8, 11.33, 11.21], [4.53, 9.06, 11.74], [6.8, 11.33, 14.16], [4.53, 9.06, 14.69], [4.53, 11.33, 16.79], [6.8, 9.06, 16.79], [6.8, 11.33, 16.79], [9.06, 13.59, 18.89], [6.8, 11.33, 19.42], [4.53, 9.06, 21.84], [6.8, 11.33, 22.37], [6.79, 9.06, 24.44], [4.52, 11.33, 24.42], [4.53, 9.05, 24.56], [6.85, 11.35, 26.49], [9.06, 0.0, 26.92], [4.54, 0.01, 44.6], [0.01, 1.72, 44.43], [6.41, 1.71, 43.21], [2.66, 1.71, 43.21], [0.0, 0.01, 42.19], [6.78, 0.01, 41.8], [2.28, 0.01, 41.8], [4.54, 3.41, 41.28], [7.15, 1.71, 40.34], [1.92, 1.71, 40.34], [4.54, 1.71, 38.99], [0.01, 3.41, 38.99], [6.44, 0.01, 37.64], [2.64, 0.02, 37.64], [0.0, 1.71, 36.68], [6.8, 1.72, 36.21], [2.27, 1.71, 36.21], [4.54, 1.71, 35.73], [7.16, 3.42, 34.78], [1.91, 3.4, 34.78], [4.54, 0.01, 33.41], [0.01, 1.69, 33.38], [6.49, 1.71, 32.07], [2.58, 1.7, 32.07], [0.0, 0.01, 30.92], [6.81, 0.01, 30.6], [2.26, 0.01, 30.6], [4.53, 3.46, 30.33], [6.98, 1.74, 29.18], [2.09, 1.74, 29.18], [4.54, 3.41, 44.6], [0.01, 5.11, 44.43], [6.41, 5.11, 43.21], [2.66, 5.11, 43.21], [0.0, 3.41, 42.19], [6.78, 3.41, 41.8], [2.28, 3.41, 41.8], [4.54, 6.81, 41.28], [7.15, 5.11, 40.34], [1.92, 5.11, 40.34], [4.54, 5.11, 38.99], [0.01, 6.81, 38.99], [6.44, 3.41, 37.64], [2.64, 3.41, 37.64], [0.0, 5.11, 36.68], [6.8, 5.11, 36.21], [2.27, 5.11, 36.21], [4.54, 5.11, 35.73], [7.16, 6.82, 34.78], [1.91, 6.8, 34.78], [4.54, 3.39, 33.42], [0.01, 5.07, 33.43], [6.47, 5.1, 32.12], [2.6, 5.11, 32.12], [0.0, 3.4, 31.0], [6.82, 3.41, 30.6], [2.25, 3.41, 30.6], [4.53, 6.8, 30.34], [7.06, 5.17, 29.28], [2.0, 5.16, 29.28], [4.54, 6.81, 44.6], [0.01, 8.51, 44.43], [6.41, 8.51, 43.21], [2.66, 8.51, 43.21], [0.0, 6.81, 42.19], [6.78, 6.81, 41.8], [2.28, 6.81, 41.8], [4.54, 10.2, 41.28], [7.15, 8.51, 40.34], [1.92, 8.51, 40.34], [4.54, 8.51, 38.99], [0.01, 10.2, 38.99], [6.44, 6.81, 37.64], [2.64, 6.81, 37.64], [0.0, 8.51, 36.68], [6.8, 8.51, 36.21], [2.27, 8.5, 36.21], [4.54, 8.51, 35.73], [7.16, 10.21, 34.78], [1.91, 10.2, 34.78], [4.54, 6.81, 33.42], [0.01, 8.54, 33.43], [6.47, 8.51, 32.12], [2.6, 8.51, 32.12], [0.01, 6.81, 31.15], [6.83, 6.81, 30.64], [2.23, 6.81, 30.64], [4.53, 10.15, 30.33], [7.06, 8.45, 29.29], [2.0, 8.45, 29.28], [4.54, 10.2, 44.6], [0.01, 11.91, 44.43], [6.41, 11.9, 43.21], [2.66, 11.9, 43.21], [0.0, 10.21, 42.19], [6.78, 10.21, 41.8], [2.28, 10.21, 41.8], [4.54, 0.01, 41.28], [7.15, 11.9, 40.34], [1.92, 11.9, 40.34], [4.54, 11.91, 38.99], [0.01, 0.01, 38.99], [6.44, 10.2, 37.64], [2.64, 10.21, 37.64], [0.0, 11.9, 36.68], [6.8, 11.91, 36.21], [2.27, 11.9, 36.21], [4.54, 11.9, 35.73], [7.16, 0.02, 34.78], [1.91, 0.0, 34.78], [4.54, 10.22, 33.42], [0.01, 11.92, 33.38], [6.49, 11.91, 32.08], [2.58, 11.9, 32.08], [0.0, 10.21, 31.01], [6.82, 10.2, 30.6], [2.25, 10.2, 30.6], [4.53, 0.0, 30.3], [6.99, 11.87, 29.18], [2.08, 11.87, 29.18]], "relaxed_positions_A": [[0.0, 0.0, 6.6], [2.26, 2.26, 7.0], [2.26, 0.0, 9.11], [9.06, 2.27, 9.12], [9.06, 13.59, 9.07], [2.27, 2.27, 11.21], [0.0, 0.0, 11.74], [2.27, 2.27, 14.16], [0.0, 0.0, 14.69], [0.0, 2.27, 16.79], [2.27, 0.0, 16.79], [2.27, 2.27, 16.79], [4.53, 4.53, 18.89], [2.27, 2.27, 19.42], [0.0, 0.0, 21.84], [2.27, 2.27, 22.37], [2.27, -0.0, 24.47], [9.06, 2.26, 24.36], [0.0, 13.59, 24.38], [2.21, 2.35, 26.52], [4.53, 4.46, 27.12], [0.0, 4.53, 6.6], [2.26, 6.79, 7.0], [2.26, 4.53, 9.11], [9.06, 6.8, 9.12], [9.06, 4.53, 9.07], [2.27, 6.8, 11.21], [0.0, 4.53, 11.74], [2.27, 6.8, 14.16], [0.0, 4.53, 14.69], [0.0, 6.8, 16.79], [2.27, 4.53, 16.79], [2.27, 6.8, 16.79], [4.53, 9.06, 18.89], [2.27, 6.8, 19.42], [0.0, 4.53, 21.84], [2.27, 6.8, 22.37], [2.28, 4.55, 24.45], [9.06, 6.79, 24.44], [9.06, 4.54, 24.39], [2.2, 6.8, 26.76], [4.53, 9.13, 27.12], [0.0, 9.06, 6.6], [2.26, 11.32, 7.0], [2.26, 9.06, 9.11], [9.06, 11.33, 9.12], [9.06, 9.06, 9.07], [2.27, 11.33, 11.21], [0.0, 9.06, 11.74], [2.27, 11.33, 14.16], [0.0, 9.06, 14.69], [0.0, 11.33, 16.79], [2.27, 9.06, 16.79], [2.27, 11.33, 16.79], [4.53, 13.59, 18.89], [2.27, 11.33, 19.42], [0.0, 9.06, 21.84], [2.27, 11.33, 22.37], [2.28, 9.04, 24.45], [0.0, 11.33, 24.36], [9.06, 9.05, 24.39], [2.21, 11.24, 26.53], [4.53, 13.59, 27.15], [4.53, 0.0, 6.6], [6.79, 2.26, 7.0], [6.79, 0.0, 9.11], [4.53, 2.27, 9.12], [4.53, 13.59, 9.07], [6.8, 2.27, 11.21], [4.53, 0.0, 11.74], [6.8, 2.27, 14.16], [4.53, 0.0, 14.69], [4.53, 2.27, 16.79], [6.8, 0.0, 16.79], [6.8, 2.27, 16.79], [9.06, 4.53, 18.89], [6.8, 2.27, 19.42], [4.53, 0.0, 21.84], [6.8, 2.27, 22.37], [6.79, 13.59, 24.47], [4.53, 2.27, 24.45], [4.53, 13.59, 24.39], [6.85, 2.35, 26.52], [9.06, 4.4, 26.85], [4.53, 4.53, 6.6], [6.79, 6.79, 7.0], [6.79, 4.53, 9.11], [4.53, 6.8, 9.12], [4.53, 4.53, 9.07], [6.8, 6.8, 11.21], [4.53, 4.53, 11.74], [6.8, 6.8, 14.16], [4.53, 4.53, 14.69], [4.53, 6.8, 16.79], [6.8, 4.53, 16.79], [6.8, 6.8, 16.79], [9.06, 9.06, 18.89], [6.8, 6.8, 19.42], [4.53, 4.53, 21.84], [6.8, 6.8, 22.37], [6.78, 4.55, 24.45], [4.53, 6.79, 24.53], [4.53, 4.54, 24.41], [6.87, 6.8, 26.76], [9.06, 9.18, 26.85], [4.53, 9.06, 6.6], [6.79, 11.32, 7.0], [6.79, 9.06, 9.11], [4.53, 11.33, 9.12], [4.53, 9.06, 9.07], [6.8, 11.33, 11.21], [4.53, 9.06, 11.74], [6.8, 11.33, 14.16], [4.53, 9.06, 14.69], [4.53, 11.33, 16.79], [6.8, 9.06, 16.79], [6.8, 11.33, 16.79], [9.06, 13.59, 18.89], [6.8, 11.33, 19.42], [4.53, 9.06, 21.84], [6.8, 11.33, 22.37], [6.78, 9.04, 24.45], [4.53, 11.32, 24.45], [4.53, 9.05, 24.41], [6.85, 11.24, 26.53], [9.06, 0.0, 26.99], [4.53, 0.01, 44.57], [0.0, 1.72, 44.4], [6.4, 1.71, 43.18], [2.66, 1.71, 43.18], [-0.0, 0.01, 42.16], [6.78, 0.02, 41.77], [2.28, 0.01, 41.77], [4.53, 3.41, 41.25], [7.14, 1.71, 40.31], [1.92, 1.71, 40.31], [4.53, 1.72, 38.96], [0.0, 3.41, 38.96], [6.44, 0.01, 37.61], [2.63, 0.02, 37.61], [0.0, 1.71, 36.65], [6.8, 1.72, 36.18], [2.27, 1.71, 36.18], [4.53, 1.71, 35.7], [7.16, 3.42, 34.75], [1.91, 3.4, 34.75], [4.53, 0.02, 33.39], [0.0, 1.71, 33.4], [6.47, 1.71, 32.08], [2.6, 1.71, 32.08], [0.0, 0.01, 31.04], [6.83, 0.01, 30.65], [2.23, 0.01, 30.65], [4.53, 3.43, 30.32], [7.01, 1.66, 29.19], [2.06, 1.66, 29.19], [4.53, 3.41, 44.57], [0.0, 5.12, 44.4], [6.4, 5.11, 43.18], [2.66, 5.11, 43.18], [-0.0, 3.41, 42.16], [6.78, 3.41, 41.77], [2.28, 3.41, 41.77], [4.53, 6.81, 41.25], [7.14, 5.11, 40.31], [1.92, 5.11, 40.31], [4.53, 5.11, 38.96], [0.0, 6.81, 38.96], [6.44, 3.41, 37.61], [2.63, 3.42, 37.61], [0.0, 5.11, 36.65], [6.8, 5.12, 36.18], [2.27, 5.11, 36.18], [4.53, 5.11, 35.7], [7.16, 6.82, 34.75], [1.91, 6.8, 34.75], [4.53, 3.41, 33.39], [0.0, 5.09, 33.4], [6.47, 5.12, 32.08], [2.6, 5.12, 32.08], [0.0, 3.39, 31.05], [6.83, 3.4, 30.56], [2.24, 3.4, 30.56], [4.53, 6.81, 30.29], [7.1, 5.13, 29.27], [1.97, 5.13, 29.27], [4.53, 6.81, 44.57], [0.0, 8.51, 44.4], [6.4, 8.51, 43.18], [2.66, 8.51, 43.18], [-0.0, 6.81, 42.16], [6.78, 6.81, 41.77], [2.28, 6.81, 41.77], [4.53, 10.21, 41.25], [7.14, 8.51, 40.31], [1.92, 8.51, 40.31], [4.53, 8.51, 38.96], [0.0, 10.21, 38.96], [6.44, 6.81, 37.61], [2.63, 6.81, 37.61], [0.0, 8.51, 36.65], [6.8, 8.51, 36.18], [2.27, 8.51, 36.18], [4.53, 8.51, 35.7], [7.16, 10.22, 34.75], [1.91, 10.2, 34.75], [4.53, 6.81, 33.39], [0.0, 8.53, 33.4], [6.47, 8.5, 32.08], [2.6, 8.5, 32.08], [0.0, 6.81, 31.11], [6.82, 6.81, 30.6], [2.24, 6.81, 30.59], [4.53, 10.19, 30.32], [7.1, 8.49, 29.27], [1.97, 8.49, 29.27], [4.53, 10.21, 44.57], [0.0, 11.91, 44.4], [6.4, 11.91, 43.18], [2.66, 11.91, 43.18], [-0.0, 10.21, 42.16], [6.78, 10.21, 41.77], [2.28, 10.21, 41.77], [4.53, 0.01, 41.25], [7.14, 11.91, 40.31], [1.92, 11.91, 40.31], [4.53, 11.91, 38.96], [0.0, 0.01, 38.96], [6.44, 10.21, 37.61], [2.63, 10.21, 37.61], [0.0, 11.91, 36.65], [6.8, 11.91, 36.18], [2.27, 11.9, 36.18], [4.53, 11.91, 35.7], [7.16, 0.02, 34.75], [1.91, 0.0, 34.75], [4.53, 10.21, 33.39], [0.0, 11.91, 33.4], [6.47, 11.91, 32.08], [2.6, 11.91, 32.08], [0.0, 10.22, 31.05], [6.83, 10.22, 30.56], [2.24, 10.22, 30.56], [4.53, 0.01, 30.29], [7.01, 11.96, 29.2], [2.05, 11.96, 29.19]], "largest_force_eV_per_A": 0.051}, "notes_on_the_results": {"warnings": ["The Fermi level has reached r²SCAN's own conduction band, whose carriers hold it back, so the barriers are less sure. The edges are read just behind the relaxed atoms."]}, "run_times": ["structure search with the learned potential PET-MAD and D3 (246 atoms): 393 s on 16 vCPUs (AMD EPYC).", "r²SCAN+rVV10 potentials and edges of a bulk crystal in our DFT code (7 atoms): 5 s on 16 vCPUs (AMD EPYC).", "HSE06 band edges of a bulk crystal in our DFT code (7 atoms): 9 s on 16 vCPUs (AMD EPYC).", "r²SCAN+rVV10 relaxation of a slab in our DFT code, 7 runs (120 to 246 atoms): 100 to 2,677 s each on 16 vCPUs (AMD EPYC, Intel Xeon).", "r²SCAN+rVV10 single point of a slab in our DFT code, 3 runs (246 atoms): 818 to 943 s each on 60 vCPUs (AMD EPYC, Intel Xeon).", "r²SCAN+rVV10 single point of a slab in our DFT code, 4 runs (120 to 126 atoms): 372 to 439 s each on 16 vCPUs (AMD EPYC)."]}